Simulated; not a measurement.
{"subject": "Diffusion of S along the Σ5 (310)[001] symmetric tilt boundary of Ag (fcc)", "series": ["Solutes and the host's own atoms diffusing along the Σ5 (310)[001] symmetric tilt boundary of Ag (fcc), in which the moving element changes", "Diffusion of S along grain boundaries of Ag (fcc), in which the boundary changes", "Diffusion of S along the Σ5 (310)[001] symmetric tilt boundary of metals, in which the host changes"], "method": "Plane-wave PAW r²SCAN, at a cutoff of 420 eV, with no spin–orbit coupling, zero-point energy, tunnelling or entropy. The periodic cell has 160 sites and one defect, 10.5 Å from its images. Its size is fixed, as are the atoms at its second boundary, 13.4 Å away. The perfect crystal's cell has 108 sites, and meshes that are about as dense. A learned potential proposed the defect's forms and the hops between them, some of several atoms at once, within about 4.5 Å of the boundary. An optimiser of ours then relaxed on r²SCAN's forces the forms that might be lowest, and the forms and saddles of the lowest routes, aiming at 0.03 eV/Å, on 4 k-points and with a Gaussian smearing of 0.25 eV. Those runs had no spin. Hops in which atoms pass from site to site in a ring round the cell were left out. Each relaxed hop was traced from end to end, in steps that move no atom by more than about 1 Å, so a short one may have no points but its ends and its top. No frequencies were calculated. Each energy is a single point on 19 k-points, with a search for lower electronic states, extrapolated from a smearing of 0.15 eV. There the program solves a few k-points and interpolates to the rest, and the search's trials take a coarser mesh. The other methods are such single points on r²SCAN's deciding structures, on 19 k-points, scaled to their own volume of Ag: PBEsol (330 eV, lengths × 0.9869) and RPBE (330 eV, lengths × 1.0255). Lengths, charges and moments are r²SCAN's. A route is a chain of hops that carries S on without end, at least partly along the named direction, and its migration barrier is its highest point over that defect's lowest form. A guest and its vacancy or extra atom travel together, within about half the cell's width, so routes on which they part are left out. Each activation energy counts from the lowest state in its own cell, so where the boundary binds the mover it can have a higher one than the crystal and still carry more. An activation energy adds the cost of forming that defect from the lowest state of S in the same cell, with the host's atoms taken from or given to the perfect crystal.", "known_errors": "In random cases without a gap, a second search, twice as hard and on another potential, changed the easiest direction's value by 0.03 eV on average (2% of the mean value), and by over 0.1 eV in 4 of 32, and the other direction's by 0.02 eV on average (1% of the mean value), and by over 0.1 eV in 3 of 32. In tests, mostly of metals' grain boundaries, a new search in a cell of about twice the area changed the easiest direction's value by 0.15 eV on average (8% of the mean value), and by over 0.1 eV in 7 of 12, and the other direction's by 0.13 eV on average (6% of the mean value), and by over 0.1 eV in 3 of 11. One ordered boundary or interface at 0 K isn't a real one, which is more disordered and has many routes.", "lab_check": "This sort missed its lab check, of activation energies in metals. Differences between guests in one metal were off by 0.41 eV, or 148% of their measured size. Differences between metals' self-diffusion were off by 0.50 eV, or 54% of their measured size. Most guests' measurements are of the triple product, which includes segregation, and were compared with the route's top over the guest in the perfect crystal. The median of three of our higher-energy boundaries stood for a polycrystal. Each was taken in its easiest direction, though a real polycrystal needs the harder ones too.", "clean_boundary": {"method": "r²SCAN", "crystal": "fcc", "sigma": 5, "disorientation_deg": 36.87, "energy_J_m2": 0.552, "excess_volume_A": 0.39, "work_of_separation_J_m2": 1.64, "roomiest_hole_radius_A": 2.33, "roomiest_hole_radius_in_the_bulk_A": 2.05, "repeat_in_coincidence_cells": 1, "found_by": "A search of 2,665 trials on interatomic potentials, ranked by the learned PET-MAD, varied the grains' slide, the boundary's number of atoms and its repeat, at the crystal's composition. r²SCAN relaxed the lowest candidates, and this is the lowest of those that ended soundly, or the simplest that ties with it."}, "doubts": ["Some of these results are doubtful; see the notes after them."], "in_the_perfect_crystal": [{"defect": "S on a site", "searched": {"PET-MAD": {"starts": 5, "forms": 1}, "r²SCAN": {"forms": 1}}, "forms": [{"form": "A", "S": {"neighbours_A": {"Ag": [2.91, 2.91, 2.91, 2.91, 2.92, 2.92, 2.92, 2.92, 2.92, 2.92, 2.92, 2.92]}, "next_atom_beyond_those_A": 4.11, "Voronoi_volume_A3": 17.6, "from_the_nearest_Ag_site_A": 0.01, "Bader_charge_e": -0.69}, "over_the_lowest_form_eV": {"r²SCAN": 0.0}}], "lowest_form_over_the_lowest_state_of_S_here_eV": {"r²SCAN": 0.0, "PBEsol": 0.0, "RPBE": 0.0}}, {"defect": "S in place of Ag, with one Ag vacancy", "searched": {"PET-MAD": {"starts": 20, "forms": 5, "paths": 9}, "r²SCAN": {"forms": 1, "paths": 2}}, "forms": [{"form": "A", "S": {"neighbours_A": {"Ag": [2.71, 2.72, 2.73, 2.73, 2.92, 2.93, 3.08, 3.1, 3.1, 3.1, 3.21]}, "next_atom_beyond_those_A": 3.87, "Voronoi_volume_A3": 19.2, "from_the_nearest_Ag_site_A": 0.34, "Bader_charge_e": -0.69}, "emptiest_Ag_site_before_it_was_emptied": {"neighbours_A": {"Ag": [2.9, 2.9, 2.9, 2.9, 2.9, 2.9, 2.9, 2.9, 2.9, 2.9, 2.9, 2.9]}, "next_atom_beyond_those_A": 4.11, "Voronoi_volume_A3": 17.3}, "nearest_atom_to_that_site_now_A": 2.56, "S_to_that_A": 2.56, "over_the_lowest_form_eV": {"r²SCAN": 0.0}}], "lowest_form_over_the_lowest_state_of_S_here_eV": {"r²SCAN": 0.61, "PBEsol": 0.77, "RPBE": 0.46}, "main_hops": [{"hop": 1, "between_forms": ["A", "A"], "atoms_that_move_A": [["S", 2.22]], "S_at_the_top": {"neighbours_A": {"Ag": [2.56, 2.56, 2.57, 2.57]}, "next_atom_beyond_those_A": 3.2, "Voronoi_volume_A3": 21.3, "Bader_charge_e": -0.69}, "top_over_its_two_ends_eV": {"r²SCAN": [0.16, 0.16]}, "top_over_the_lowest_form_eV": {"r²SCAN": 0.16}}, {"hop": 2, "between_forms": ["A", "A"], "atoms_that_move_A": [["Ag", 2.81]], "Ag_at_the_top": {"neighbours_A": {"S": [2.54], "Ag": [2.7, 2.7, 2.7, 3.12, 3.12, 3.18, 3.18]}, "next_atom_beyond_those_A": 3.73, "Voronoi_volume_A3": 21.7, "Bader_charge_e": 0.13}, "top_over_its_two_ends_eV": {"r²SCAN": [0.53, 0.53]}, "top_over_the_lowest_form_eV": {"r²SCAN": 0.53}}], "lowest_route_in_any_direction": {"hops_in_a_repeat": 4, "repeat_A": 2.9, "highest_hop": 2, "migration_barrier_eV": {"r²SCAN": 0.53, "PBEsol": 0.61, "RPBE": 0.44}}}, {"defect": "S as an interstitial, or on a site beside an interstitial Ag atom", "searched": {"PET-MAD": {"starts": 44, "forms": 3, "paths": 25}, "r²SCAN": {"forms": 2, "paths": 2, "further_tops_looked_at": 2}}, "forms": [{"form": "A", "S": {"neighbours_A": {"Ag": [2.42, 2.42, 2.42, 2.42, 2.42, 2.43]}, "next_atom_beyond_those_A": 3.58, "Voronoi_volume_A3": 14.0, "from_the_nearest_Ag_site_A": 2.05, "Bader_charge_e": -0.67}, "over_the_lowest_form_eV": {"r²SCAN": 0.0}}, {"form": "B", "S": {"neighbours_A": {"Ag": [2.32, 2.32, 2.32, 2.34]}, "next_atom_beyond_those_A": 3.36, "Voronoi_volume_A3": 16.2, "from_the_nearest_Ag_site_A": 1.74, "Bader_charge_e": -0.59}, "over_the_lowest_form_eV": {"r²SCAN": 0.47}}], "lowest_form_over_the_lowest_state_of_S_here_eV": {"r²SCAN": 1.46, "PBEsol": 1.69, "RPBE": 1.12}, "main_hops": [{"hop": 1, "between_forms": ["A", "B"], "atoms_that_move_A": [["S", 1.78]], "S_at_the_top": {"neighbours_A": {"Ag": [2.31, 2.31, 2.32, 2.37]}, "next_atom_beyond_those_A": 3.26, "Voronoi_volume_A3": 16.1, "Bader_charge_e": -0.59}, "top_over_its_two_ends_eV": {"r²SCAN": [0.47, 0.0]}, "top_over_the_lowest_form_eV": {"r²SCAN": 0.47}}], "lowest_route_in_any_direction": {"hops_in_a_repeat": 2, "repeat_A": 2.9, "highest_hop": 1, "migration_barrier_eV": {"r²SCAN": 0.47, "PBEsol": 0.5, "RPBE": 0.37}}}], "at_the_boundary": [{"defect": "S on a site", "searched": {"PET-MAD": {"starts": 24, "forms": 8}, "r²SCAN": {"forms": 2}}, "forms": [{"form": "A", "S": {"height_A": 1.4, "neighbours_A": {"Ag": [2.54, 2.63, 2.7, 2.71, 2.82, 2.98, 3.0, 3.17, 3.19, 3.23]}, "next_atom_beyond_those_A": 3.84, "Voronoi_volume_A3": 18.3, "from_the_nearest_Ag_site_A": 0.18, "Bader_charge_e": -0.71}, "over_the_lowest_form_eV": {"r²SCAN": 0.0}}], "lowest_form_over_the_lowest_state_of_S_here_eV": {"r²SCAN": 0.0, "PBEsol": 0.0, "RPBE": 0.0}}, {"defect": "S in place of Ag, with one Ag vacancy", "searched": {"PET-MAD": {"starts": 173, "forms": 147, "paths": 219}, "r²SCAN": {"forms": 11, "paths": 11, "further_tops_looked_at": 3}}, "forms": [{"form": "A", "S": {"height_A": 1.19, "neighbours_A": {"Ag": [2.59, 2.67, 2.68, 2.69, 2.69, 2.7]}, "next_atom_beyond_those_A": 3.69, "Voronoi_volume_A3": 20.5, "from_the_nearest_Ag_site_A": 1.35, "Bader_charge_e": -0.71}, "emptiest_Ag_site_before_it_was_emptied": {"height_A": 2.43, "neighbours_A": {"Ag": [2.77, 2.78, 2.89, 2.89, 2.9, 2.9, 2.92, 2.92, 2.93, 2.93, 3.27, 3.27]}, "next_atom_beyond_those_A": 4.09, "Voronoi_volume_A3": 17.9}, "nearest_atom_to_that_site_now_A": 1.73, "S_to_that_A": 1.73, "over_the_lowest_form_eV": {"r²SCAN": 0.0}}, {"form": "B", "S": {"height_A": 1.4, "neighbours_A": {"Ag": [2.5, 2.72, 2.72, 2.75, 2.75, 2.75, 2.77, 3.26, 3.28]}, "next_atom_beyond_those_A": 3.88, "Voronoi_volume_A3": 18.0, "from_the_nearest_Ag_site_A": 0.08, "Bader_charge_e": -0.72}, "emptiest_Ag_site_before_it_was_emptied": {"height_A": 0.0, "neighbours_A": {"Ag": [2.77, 2.77, 2.8, 2.8, 2.8, 2.8, 2.91, 2.91, 2.95, 2.95]}, "next_atom_beyond_those_A": 3.98, "Voronoi_volume_A3": 17.5}, "nearest_atom_to_that_site_now_A": 2.57, "S_to_that_A": 2.92, "over_the_lowest_form_eV": {"r²SCAN": 0.07}}, {"form": "C", "S": {"height_A": 1.39, "neighbours_A": {"Ag": [2.58, 2.59, 2.63, 2.66, 2.83, 2.92]}, "next_atom_beyond_those_A": 3.42, "Voronoi_volume_A3": 20.7, "from_the_nearest_Ag_site_A": 1.0, "Bader_charge_e": -0.7}, "emptiest_Ag_site_before_it_was_emptied": {"height_A": 3.12, "neighbours_A": {"Ag": [2.81, 2.81, 2.87, 2.88, 2.88, 2.89, 2.89, 2.92, 2.94, 2.94, 2.95, 3.32]}, "next_atom_beyond_those_A": 4.07, "Voronoi_volume_A3": 17.6}, "nearest_atom_to_that_site_now_A": 2.08, "S_to_that_A": 2.08, "over_the_lowest_form_eV": {"r²SCAN": 0.11}}, {"form": "D", "S": {"height_A": 1.4, "neighbours_A": {"Ag": [2.53, 2.63, 2.63, 2.75, 2.8, 2.91, 3.08, 3.12, 3.13, 3.28]}, "next_atom_beyond_those_A": 3.82, "Voronoi_volume_A3": 18.2, "from_the_nearest_Ag_site_A": 0.16, "Bader_charge_e": -0.71}, "emptiest_Ag_site_before_it_was_emptied": {"height_A": 1.32, "neighbours_A": {"Ag": [2.65, 2.78, 2.81, 2.81, 2.81, 2.9, 2.9, 2.91, 3.03, 3.03]}, "next_atom_beyond_those_A": 3.94, "Voronoi_volume_A3": 18.1}, "nearest_atom_to_that_site_now_A": 2.28, "S_to_that_A": 4.01, "over_the_lowest_form_eV": {"r²SCAN": 0.15}}, {"form": "E", "S": {"height_A": 1.36, "neighbours_A": {"Ag": [2.51, 2.56, 2.69, 2.69, 2.9, 3.05, 3.06, 3.08, 3.1]}, "next_atom_beyond_those_A": 3.32, "Voronoi_volume_A3": 18.1, "from_the_nearest_Ag_site_A": 0.24, "Bader_charge_e": -0.71}, "emptiest_Ag_site_before_it_was_emptied": {"height_A": 0.0, "neighbours_A": {"Ag": [2.77, 2.77, 2.8, 2.8, 2.8, 2.8, 2.91, 2.91, 2.95, 2.95]}, "next_atom_beyond_those_A": 3.98, "Voronoi_volume_A3": 17.5}, "nearest_atom_to_that_site_now_A": 2.6, "S_to_that_A": 3.9, "over_the_lowest_form_eV": {"r²SCAN": 0.24}}, {"form": "F", "S": {"height_A": 0.01, "neighbours_A": {"Ag": [2.71, 2.72, 2.72, 2.73, 2.75, 2.76, 2.81, 2.84, 3.2, 3.21]}, "next_atom_beyond_those_A": 3.91, "Voronoi_volume_A3": 17.2, "from_the_nearest_Ag_site_A": 0.14, "Bader_charge_e": -0.72}, "emptiest_Ag_site_before_it_was_emptied": {"height_A": 1.32, "neighbours_A": {"Ag": [2.65, 2.78, 2.81, 2.81, 2.81, 2.9, 2.9, 2.91, 3.03, 3.03]}, "next_atom_beyond_those_A": 3.94, "Voronoi_volume_A3": 18.1}, "nearest_atom_to_that_site_now_A": 2.2, "S_to_that_A": 4.25, "over_the_lowest_form_eV": {"r²SCAN": 0.3}}], "lowest_form_over_the_lowest_state_of_S_here_eV": {"r²SCAN": 0.4, "PBEsol": 0.52, "RPBE": 0.29}, "main_hops": [{"hop": 1, "between_forms": ["D", "one that isn't listed"], "atoms_that_move_A": [["S", 2.2]], "S_at_the_top": {"height_A": 0.79, "neighbours_A": {"Ag": [2.49, 2.49, 2.52, 2.56]}, "next_atom_beyond_those_A": 3.1, "Voronoi_volume_A3": 19.6, "Bader_charge_e": -0.7}, "top_over_the_lowest_form_eV": {"r²SCAN": 0.27}}, {"hop": 2, "between_forms": ["A", "C"], "atoms_that_move_A": [["Ag", 2.63], ["S", 1.45]], "S_at_the_top": {"height_A": 1.39, "neighbours_A": {"Ag": [2.51, 2.54, 2.61, 2.7, 2.73, 2.87, 2.99]}, "next_atom_beyond_those_A": 3.28, "Voronoi_volume_A3": 18.2, "Bader_charge_e": -0.71}, "top_over_its_two_ends_eV": {"r²SCAN": [0.34, 0.23]}, "top_over_the_lowest_form_eV": {"r²SCAN": 0.34}}, {"hop": 3, "between_forms": ["D", "C"], "atoms_that_move_A": [["Ag", 2.33], ["S", 0.87]], "S_at_the_top": {"height_A": 1.47, "neighbours_A": {"Ag": [2.56, 2.6, 2.62, 2.72, 2.82, 2.89, 3.02, 3.14]}, "next_atom_beyond_those_A": 3.26, "Voronoi_volume_A3": 18.2, "Bader_charge_e": -0.7}, "top_over_its_two_ends_eV": {"r²SCAN": [0.24, 0.28]}, "top_over_the_lowest_form_eV": {"r²SCAN": 0.39}}, {"hop": 4, "between_forms": ["one that isn't listed", "B"], "atoms_that_move_A": [["Ag", 2.44], ["Ag", 2.12]], "Ag_at_the_top": {"height_A": 0.21, "neighbours_A": {"Ag": [2.76, 2.77, 2.86, 2.88, 2.88, 2.91, 3.0, 3.01], "S": [2.79]}, "next_atom_beyond_those_A": 3.39, "Voronoi_volume_A3": 19.4, "Bader_charge_e": 0.07}, "top_over_the_lowest_form_eV": {"r²SCAN": 0.45}}, {"hop": 5, "between_forms": ["F", "one that isn't listed"], "atoms_that_move_A": [["Ag", 2.4]], "Ag_at_the_top": {"height_A": 1.51, "neighbours_A": {"Ag": [2.71, 2.72, 2.78, 2.85, 2.85]}, "next_atom_beyond_those_A": 3.16, "Voronoi_volume_A3": 22.2, "Bader_charge_e": 0.02}, "top_over_the_lowest_form_eV": {"r²SCAN": 0.49}}, {"hop": 6, "between_forms": ["one that isn't listed", "one that isn't listed"], "atoms_that_move_A": [["Ag", 2.61]], "Ag_at_the_top": {"height_A": 1.83, "neighbours_A": {"S": [2.55], "Ag": [2.75, 2.81, 2.93, 2.95, 2.98, 3.13, 3.29]}, "next_atom_beyond_those_A": 3.43, "Voronoi_volume_A3": 21.8, "Bader_charge_e": 0.13}, "top_over_the_lowest_form_eV": {"r²SCAN": 0.49}}, {"hop": 7, "between_forms": ["E", "F"], "atoms_that_move_A": [["S", 4.03]], "S_at_the_top": {"height_A": 0.49, "neighbours_A": {"Ag": [2.43, 2.44, 2.5, 2.51]}, "next_atom_beyond_those_A": 2.9, "Voronoi_volume_A3": 20.0, "Bader_charge_e": -0.72}, "top_over_its_two_ends_eV": {"r²SCAN": [0.26, 0.2]}, "top_over_the_lowest_form_eV": {"r²SCAN": 0.5}}], "lowest_route_along_[001]": {"hops_in_a_repeat": 6, "repeat_A": {"[001]": 4.11, "[1-30]": 0.0}, "highest_hop": 3, "migration_barrier_eV": {"r²SCAN": 0.39, "PBEsol": 0.4, "RPBE": 0.33}}, "lowest_route_along_[1-30]": {"hops_in_a_repeat": 10, "repeat_A": {"[001]": 0.0, "[1-30]": 6.49}, "highest_hop": 7, "migration_barrier_eV": {"r²SCAN": 0.5, "PBEsol": 0.57, "RPBE": 0.38}}}, {"defect": "S as an interstitial, or on a site beside an interstitial Ag atom", "searched": {"PET-MAD": {"starts": 131, "forms": 39, "paths": 330}, "r²SCAN": {"forms": 8, "paths": 8, "further_tops_looked_at": 3}}, "forms": [{"form": "A", "S": {"height_A": 1.08, "neighbours_A": {"Ag": [2.56, 2.57, 2.59, 2.63, 2.69, 2.82]}, "next_atom_beyond_those_A": 3.35, "Voronoi_volume_A3": 18.3, "from_the_nearest_Ag_site_A": 0.84, "Bader_charge_e": -0.69}, "Ag_atom_farthest_off_a_site": {"height_A": 0.39, "neighbours_A": {"Ag": [2.65, 2.69, 2.72, 2.75, 2.83, 2.87, 2.87, 2.95, 3.08], "S": [2.69]}, "next_atom_beyond_those_A": 3.68, "Voronoi_volume_A3": 16.8, "from_the_nearest_Ag_site_A": 2.06}, "S_to_that_A": 2.69, "host_atoms_well_off_their_sites": 1, "over_the_lowest_form_eV": {"r²SCAN": 0.0}}, {"form": "B", "S": {"height_A": 0.0, "neighbours_A": {"Ag": [2.54, 2.61, 2.61, 2.62, 2.62, 2.63, 2.63, 3.17, 3.17, 3.3, 3.31]}, "next_atom_beyond_those_A": 4.31, "Voronoi_volume_A3": 15.3, "from_the_nearest_Ag_site_A": 2.12, "Bader_charge_e": -0.69}, "over_the_lowest_form_eV": {"r²SCAN": 0.0}}, {"form": "C", "S": {"height_A": 0.24, "neighbours_A": {"Ag": [2.51, 2.51, 2.55, 2.58, 2.63, 2.64, 2.81]}, "next_atom_beyond_those_A": 3.61, "Voronoi_volume_A3": 16.8, "from_the_nearest_Ag_site_A": 1.92, "Bader_charge_e": -0.71}, "Ag_atom_farthest_off_a_site": {"height_A": 0.07, "neighbours_A": {"S": [2.51], "Ag": [2.68, 2.72, 2.8, 2.87, 2.91, 2.94, 3.01, 3.03, 3.2]}, "next_atom_beyond_those_A": 3.4, "Voronoi_volume_A3": 18.5, "from_the_nearest_Ag_site_A": 2.01}, "S_to_that_A": 2.51, "host_atoms_well_off_their_sites": 2, "over_the_lowest_form_eV": {"r²SCAN": 0.12}}, {"form": "D", "S": {"height_A": 1.71, "neighbours_A": {"Ag": [2.6, 2.62, 2.7, 2.73, 2.76, 2.84, 2.99, 3.12, 3.22, 3.24]}, "next_atom_beyond_those_A": 3.57, "Voronoi_volume_A3": 17.9, "from_the_nearest_Ag_site_A": 0.52, "Bader_charge_e": -0.69}, "Ag_atom_farthest_off_a_site": {"height_A": 0.24, "neighbours_A": {"Ag": [2.64, 2.66, 2.69, 2.74, 2.75, 2.77, 2.78, 2.89, 2.96, 3.03]}, "next_atom_beyond_those_A": 3.51, "Voronoi_volume_A3": 16.3, "from_the_nearest_Ag_site_A": 2.15}, "S_to_that_A": 4.69, "host_atoms_well_off_their_sites": 1, "over_the_lowest_form_eV": {"r²SCAN": 0.42}}, {"form": "E", "S": {"height_A": 1.15, "neighbours_A": {"Ag": [2.59, 2.59, 2.65, 2.69, 2.74, 2.75, 2.92, 3.18]}, "next_atom_beyond_those_A": 3.49, "Voronoi_volume_A3": 18.1, "from_the_nearest_Ag_site_A": 0.78, "Bader_charge_e": -0.71}, "Ag_atom_farthest_off_a_site": {"height_A": 0.53, "neighbours_A": {"Ag": [2.66, 2.72, 2.77, 2.79, 2.82, 2.84, 2.89, 3.0, 3.01], "S": [2.75]}, "next_atom_beyond_those_A": 3.84, "Voronoi_volume_A3": 17.2, "from_the_nearest_Ag_site_A": 2.08}, "S_to_that_A": 2.75, "host_atoms_well_off_their_sites": 5, "over_the_lowest_form_eV": {"r²SCAN": 0.51}}], "lowest_form_over_the_lowest_state_of_S_here_eV": {"r²SCAN": 0.15, "PBEsol": 0.11, "RPBE": 0.13}, "main_hops": [{"hop": 1, "between_forms": ["B", "A"], "atoms_that_move_A": [["Ag", 1.95], ["S", 1.89]], "S_at_the_top": {"height_A": 0.78, "neighbours_A": {"Ag": [2.49, 2.55, 2.56, 2.62, 2.63, 2.78]}, "next_atom_beyond_those_A": 3.16, "Voronoi_volume_A3": 17.3, "Bader_charge_e": -0.68}, "top_over_its_two_ends_eV": {"r²SCAN": [0.19, 0.19]}, "top_over_the_lowest_form_eV": {"r²SCAN": 0.19}}, {"hop": 2, "between_forms": ["C", "A"], "atoms_that_move_A": [["Ag", 2.06], ["S", 1.9]], "S_at_the_top": {"height_A": 1.62, "neighbours_A": {"Ag": [2.54, 2.54, 2.58, 2.61, 2.66, 2.81, 2.98]}, "next_atom_beyond_those_A": 3.18, "Voronoi_volume_A3": 17.1, "Bader_charge_e": -0.68}, "top_over_its_two_ends_eV": {"r²SCAN": [0.14, 0.26]}, "top_over_the_lowest_form_eV": {"r²SCAN": 0.26}}, {"hop": 3, "between_forms": ["E", "D"], "atoms_that_move_A": [["S", 3.11], ["Ag", 2.22], ["Ag", 1.78], ["Ag", 1.2], ["Ag", 0.88]], "S_at_the_top": {"height_A": 0.9, "neighbours_A": {"Ag": [2.58, 2.59, 2.6, 2.62, 2.66, 2.74]}, "next_atom_beyond_those_A": 3.37, "Voronoi_volume_A3": 18.4, "Bader_charge_e": -0.7}, "top_over_its_two_ends_eV": {"r²SCAN": [0.18, 0.27]}, "top_over_the_lowest_form_eV": {"r²SCAN": 0.69}}], "lowest_route_along_[001]": {"hops_in_a_repeat": 4, "repeat_A": {"[001]": 4.11, "[1-30]": 0.0}, "highest_hop": 2, "migration_barrier_eV": {"r²SCAN": 0.26, "PBEsol": 0.33, "RPBE": 0.23}}, "lowest_route_along_[1-30]": {"hops_in_a_repeat": 6, "repeat_A": {"[001]": 0.0, "[1-30]": 6.49}, "highest_hop": 3, "migration_barrier_eV": {"r²SCAN": 0.69, "PBEsol": 0.9, "RPBE": 0.62}}}], "result": {"in the perfect crystal": {"carried_in_r²SCAN_by": "S in place of Ag, with one Ag vacancy", "activation_energy_eV": {"r²SCAN": 1.14, "PBEsol": 1.38, "RPBE": 0.9}}, "along [001]": {"carried_in_r²SCAN_by": "S as an interstitial, or on a site beside an interstitial Ag atom", "activation_energy_eV": {"r²SCAN": 0.41, "PBEsol": 0.45, "RPBE": 0.36}}, "along [1-30]": {"carried_in_r²SCAN_by": "S as an interstitial, or on a site beside an interstitial Ag atom", "activation_energy_eV": {"r²SCAN": 0.84, "PBEsol": 1.02, "RPBE": 0.67}}, "segregation_energy_eV_negative_if_bound": {"r²SCAN": -0.56, "PBEsol": -0.59, "RPBE": -0.51}, "easiest_top_over_the_lowest_state_in_the_perfect_crystal_eV": {"r²SCAN": -0.16, "PBEsol": -0.15, "RPBE": -0.15}, "easiest_direction_less_the_perfect_crystal_eV": {"r²SCAN": -0.74, "PBEsol": -0.94, "RPBE": -0.54}, "agreement": "The methods agree on the sign. In r²SCAN, PBEsol and RPBE the activation energy is lower along the boundary. They span 0.40 eV, or 43% of the largest.", "with_the_segregation_energy_counted": {"about": "That difference plus the segregation energy is the change in the activation energy of the flux of S, while it's dilute and in equilibrium with the perfect crystal. A strongly bound one soon fills its sites, and then gains less.", "easiest_direction_less_the_perfect_crystal_eV": {"r²SCAN": -1.3, "PBEsol": -1.53, "RPBE": -1.05}, "agreement": "The methods agree on the sign. In r²SCAN, PBEsol and RPBE that flux has a lower activation energy along the boundary. They span 0.48 eV, or 31% of the largest."}, "log10_rates": {"about": "The common logarithm of (kT/h) exp(−E/kT), per second, with that activation energy as E. The prefactor is assumed, and entropies and correlation are left out, so it may be off by a few powers of ten.", "at_100_C": {"easiest direction": {"r²SCAN": 7.4, "PBEsol": 6.8, "RPBE": 8.0, "spread": 1.2}, "perfect crystal": {"r²SCAN": -2.5, "PBEsol": -5.7, "RPBE": 0.7, "spread": 6.4}}, "at_400_C": {"easiest direction": {"r²SCAN": 10.1, "PBEsol": 9.8, "RPBE": 10.5, "spread": 0.7}, "perfect crystal": {"r²SCAN": 4.6, "PBEsol": 2.8, "RPBE": 6.4, "spread": 3.6}}}}, "structures": {"of": "S as an interstitial, or on a site beside an interstitial Ag atom, at the boundary, relaxed in r²SCAN", "cell_A": [[8.2101, 6.4907, 0.0], [-8.2101, 6.4907, 0.0], [0.0, 0.0, 26.7494]], "boundary_at_z_A": 13.37, "symbols": "Ag Ag Ag Ag Ag Ag Ag Ag Ag Ag Ag Ag Ag Ag Ag Ag Ag Ag Ag Ag Ag Ag Ag Ag Ag Ag Ag Ag Ag Ag Ag Ag Ag Ag Ag Ag Ag Ag Ag Ag Ag Ag Ag Ag Ag Ag Ag Ag Ag Ag Ag Ag Ag Ag Ag Ag Ag Ag Ag Ag Ag Ag Ag Ag Ag Ag Ag Ag Ag Ag Ag Ag Ag Ag Ag Ag Ag Ag Ag Ag Ag Ag Ag Ag Ag Ag Ag Ag Ag Ag Ag Ag Ag Ag Ag Ag Ag Ag Ag Ag Ag Ag Ag Ag Ag Ag Ag Ag Ag Ag Ag Ag Ag Ag Ag Ag Ag Ag Ag Ag Ag Ag Ag Ag Ag Ag Ag Ag Ag Ag Ag Ag Ag Ag Ag Ag Ag Ag Ag Ag Ag Ag Ag Ag Ag Ag Ag Ag Ag Ag Ag Ag Ag Ag Ag Ag Ag Ag Ag Ag S", "lowest_form_A": [[-3.08, 10.75, 0.0], [-1.03, 8.63, 0.0], [-3.08, 6.84, 1.32], [-1.03, 11.35, 1.8], [-1.03, 11.35, 24.95], [-3.08, 6.84, 25.42], [1.03, 4.26, 0.0], [3.08, 2.14, 0.0], [1.03, 0.36, 1.32], [3.08, 4.86, 1.8], [3.08, 4.86, 24.95], [1.03, 0.36, 25.42], [1.03, 10.75, 0.0], [3.08, 8.63, 0.0], [1.03, 6.84, 1.32], [3.08, 11.35, 1.8], [3.08, 11.35, 24.95], [1.03, 6.84, 25.42], [5.13, 10.75, 0.0], [7.18, 8.63, 0.0], [5.13, 6.84, 1.32], [7.18, 11.35, 1.8], [7.18, 11.35, 24.95], [5.13, 6.84, 25.42], [-3.07, 9.41, 2.41], [-1.02, 7.51, 3.1], [-3.06, 12.0, 3.78], [-1.01, 10.08, 4.4], [-3.06, 8.15, 5.03], [-1.0, 12.68, 5.7], [-3.04, 10.74, 6.36], [-0.99, 8.8, 7.0], [-3.05, 6.88, 7.61], [-0.96, 11.4, 8.31], [-3.02, 9.46, 8.94], [-0.98, 7.55, 9.6], [-3.06, 12.08, 10.12], [-0.91, 10.14, 10.99], [-3.04, 8.21, 11.55], [-1.05, 8.6, 13.42], [-3.27, 10.58, 13.64], [-1.21, 12.55, 14.78], [-3.15, 8.01, 15.17], [-1.09, 9.94, 15.87], [-3.15, 11.89, 16.6], [-1.06, 7.38, 17.18], [-3.12, 9.31, 17.82], [-1.06, 11.28, 18.46], [-3.1, 6.74, 19.12], [-1.05, 8.7, 19.76], [-3.1, 10.65, 20.4], [-1.04, 12.61, 21.05], [-3.09, 8.08, 21.72], [-1.04, 10.03, 22.35], [-3.09, 11.96, 22.97], [-1.03, 7.48, 23.64], [-3.08, 9.39, 24.33], [1.03, 2.92, 2.42], [3.08, 1.02, 3.11], [1.03, 5.51, 3.76], [3.1, 3.59, 4.39], [1.04, 1.65, 5.04], [3.1, 6.2, 5.7], [1.05, 4.27, 6.31], [3.11, 2.31, 6.97], [1.05, 0.36, 7.64], [3.11, 4.91, 8.3], [1.05, 3.01, 8.81], [3.12, 1.08, 9.57], [1.03, 5.48, 10.26], [3.22, 3.67, 10.94], [1.05, 2.02, 11.33], [3.08, 6.16, 12.05], [2.95, 2.12, 13.36], [1.08, 4.42, 13.3], [3.09, 6.06, 14.73], [0.98, 1.56, 15.31], [3.04, 3.48, 15.83], [1.01, 5.39, 16.53], [3.05, 0.9, 17.19], [1.01, 2.85, 17.84], [3.04, 4.79, 18.48], [1.0, 0.25, 19.12], [3.06, 2.21, 19.78], [1.0, 4.17, 20.42], [3.06, 6.12, 21.06], [1.02, 1.59, 21.72], [3.07, 3.54, 22.36], [1.02, 5.47, 22.98], [3.07, 0.99, 23.64], [1.02, 2.9, 24.33], [1.03, 9.41, 2.42], [3.08, 7.51, 3.11], [1.04, 12.0, 3.78], [3.09, 10.08, 4.4], [1.04, 8.13, 5.04], [3.09, 12.68, 5.71], [1.05, 10.73, 6.35], [3.08, 8.79, 7.0], [1.04, 6.85, 7.65], [3.09, 11.39, 8.31], [1.06, 9.47, 8.99], [3.08, 7.52, 9.59], [1.1, 12.09, 10.26], [3.13, 10.07, 10.97], [1.04, 8.14, 11.61], [3.33, 12.62, 12.02], [3.15, 8.63, 13.4], [1.07, 10.41, 13.84], [3.04, 12.5, 14.7], [1.02, 7.95, 15.23], [3.07, 9.96, 15.88], [0.96, 11.88, 16.5], [3.07, 7.4, 17.21], [1.0, 9.32, 17.82], [3.04, 11.29, 18.45], [1.0, 6.75, 19.12], [3.05, 8.71, 19.78], [1.0, 10.65, 20.4], [3.06, 12.61, 21.05], [1.01, 8.08, 21.72], [3.06, 10.03, 22.36], [1.02, 11.96, 22.98], [3.07, 7.48, 23.64], [1.02, 9.39, 24.33], [5.14, 9.41, 2.42], [7.19, 7.51, 3.11], [5.13, 12.0, 3.78], [7.19, 10.08, 4.4], [5.14, 8.14, 5.03], [7.2, 12.69, 5.69], [5.14, 10.74, 6.36], [7.19, 8.8, 6.97], [5.16, 6.86, 7.61], [7.21, 11.41, 8.27], [5.14, 9.42, 8.94], [7.24, 7.54, 9.58], [5.18, 12.05, 10.12], [7.09, 10.14, 10.9], [5.19, 8.13, 11.58], [7.14, 12.64, 12.04], [7.28, 8.82, 13.38], [5.16, 10.75, 13.41], [7.16, 12.5, 14.71], [5.14, 8.12, 15.23], [7.16, 9.99, 15.89], [5.09, 11.9, 16.52], [7.14, 7.4, 17.22], [5.11, 9.35, 17.85], [7.16, 11.29, 18.47], [5.11, 6.76, 19.15], [7.17, 8.71, 19.78], [5.11, 10.66, 20.42], [7.17, 12.61, 21.05], [5.12, 8.09, 21.73], [7.17, 10.03, 22.36], [5.12, 11.96, 22.98], [7.18, 7.48, 23.64], [5.13, 9.39, 24.34], [0.78, 12.94, 12.98], [-1.71, 12.22, 12.3]], "top_of_the_easiest_route_A": [[-3.08, 10.75, 0.0], [-1.03, 8.63, 0.0], [-3.08, 6.84, 1.32], [-1.03, 11.35, 1.8], [-1.03, 11.35, 24.95], [-3.08, 6.84, 25.42], [1.03, 4.26, 0.0], [3.08, 2.14, 0.0], [1.03, 0.36, 1.32], [3.08, 4.86, 1.8], [3.08, 4.86, 24.95], [1.03, 0.36, 25.42], [1.03, 10.75, 0.0], [3.08, 8.63, 0.0], [1.03, 6.84, 1.32], [3.08, 11.35, 1.8], [3.08, 11.35, 24.95], [1.03, 6.84, 25.42], [5.13, 10.75, 0.0], [7.18, 8.63, 0.0], [5.13, 6.84, 1.32], [7.18, 11.35, 1.8], [7.18, 11.35, 24.95], [5.13, 6.84, 25.42], [-3.08, 9.39, 2.42], [-1.03, 7.48, 3.11], [-3.08, 11.96, 3.77], [-1.03, 10.03, 4.4], [-3.08, 8.07, 5.04], [-1.03, 12.62, 5.69], [-3.09, 10.64, 6.35], [-1.03, 8.68, 6.99], [-3.1, 6.74, 7.64], [-1.04, 11.26, 8.24], [-3.1, 9.3, 8.95], [-1.03, 7.37, 9.58], [-3.1, 11.89, 10.19], [-1.02, 9.85, 10.87], [-3.14, 8.0, 11.61], [-1.02, 8.6, 13.35], [-3.31, 10.37, 13.38], [-2.63, 12.97, 13.6], [-3.1, 8.08, 15.15], [-1.01, 10.2, 15.64], [-2.98, 12.08, 16.4], [-1.03, 7.53, 17.14], [-3.03, 9.47, 17.74], [-1.05, 11.39, 18.42], [-3.08, 6.86, 19.1], [-1.03, 8.79, 19.75], [-3.07, 10.74, 20.38], [-1.03, 12.69, 21.03], [-3.08, 8.14, 21.72], [-1.03, 10.08, 22.34], [-3.08, 12.01, 22.96], [-1.03, 7.52, 23.65], [-3.08, 9.41, 24.33], [1.03, 2.9, 2.42], [3.08, 0.99, 3.11], [1.03, 5.47, 3.77], [3.08, 3.54, 4.4], [1.03, 1.59, 5.02], [3.08, 6.12, 5.7], [1.04, 4.17, 6.35], [3.08, 2.21, 6.99], [1.02, 0.26, 7.6], [3.09, 4.78, 8.31], [1.03, 2.85, 8.93], [3.05, 0.91, 9.59], [1.05, 5.42, 10.24], [3.05, 3.46, 10.94], [0.9, 1.56, 11.53], [3.13, 6.01, 12.04], [2.87, 2.07, 13.36], [1.05, 4.37, 13.36], [3.03, 6.12, 14.74], [1.02, 1.91, 15.36], [3.17, 3.61, 15.82], [1.04, 5.52, 16.54], [3.09, 1.05, 17.19], [1.06, 3.0, 17.9], [3.13, 4.92, 18.42], [1.02, 0.38, 19.12], [3.11, 2.33, 19.77], [1.04, 4.27, 20.42], [3.09, 6.2, 21.03], [1.03, 1.66, 21.71], [3.09, 3.6, 22.35], [1.03, 5.52, 22.98], [3.08, 1.02, 23.64], [1.03, 2.92, 24.33], [1.02, 9.39, 2.42], [3.08, 7.48, 3.11], [1.02, 11.96, 3.77], [3.07, 10.03, 4.39], [1.02, 8.07, 5.04], [3.08, 12.61, 5.69], [1.02, 10.65, 6.34], [3.07, 8.7, 6.97], [1.03, 6.74, 7.63], [3.07, 11.28, 8.29], [1.03, 9.3, 8.93], [3.1, 7.4, 9.56], [1.05, 11.89, 10.14], [3.06, 9.98, 10.92], [1.08, 7.99, 11.6], [3.01, 12.51, 12.06], [3.31, 8.55, 13.37], [1.31, 10.4, 13.33], [2.96, 12.65, 14.74], [1.04, 8.12, 15.16], [2.98, 10.11, 15.81], [0.94, 12.07, 16.55], [3.06, 7.54, 17.19], [0.98, 9.46, 17.77], [3.04, 11.41, 18.44], [1.03, 6.86, 19.11], [3.05, 8.8, 19.77], [1.01, 10.74, 20.38], [3.07, 12.7, 21.04], [1.02, 8.14, 21.71], [3.06, 10.09, 22.35], [1.02, 12.01, 22.96], [3.08, 7.51, 23.64], [1.03, 9.41, 24.33], [5.13, 9.39, 2.41], [7.18, 7.48, 3.11], [5.13, 11.96, 3.77], [7.19, 10.04, 4.4], [5.13, 8.08, 5.03], [7.18, 12.61, 5.7], [5.12, 10.66, 6.33], [7.19, 8.72, 6.96], [5.13, 6.75, 7.62], [7.19, 11.31, 8.28], [5.13, 9.37, 8.88], [7.18, 7.42, 9.5], [5.1, 11.9, 10.25], [7.21, 10.04, 10.86], [5.2, 8.16, 11.4], [7.17, 12.53, 12.05], [7.13, 8.97, 13.44], [5.04, 10.95, 13.49], [7.2, 12.6, 14.71], [5.14, 8.37, 15.42], [7.18, 10.17, 15.96], [5.08, 12.01, 16.5], [7.19, 7.53, 17.16], [5.1, 9.51, 17.91], [7.17, 11.44, 18.49], [5.14, 6.86, 19.08], [7.18, 8.81, 19.77], [5.11, 10.77, 20.43], [7.18, 12.7, 21.06], [5.13, 8.15, 21.7], [7.18, 10.09, 22.35], [5.13, 12.0, 22.98], [7.18, 7.51, 23.64], [5.13, 9.41, 24.32], [0.14, 12.78, 13.97], [-0.97, 12.24, 11.75]]}, "notes_on_the_results": {"doubts": ["For S as an interstitial, or on a site beside an interstitial Ag atom, at the boundary: its highest hop along [1-30] moves 5 atoms at once, by 9.2 Å in all, in a cell only 10.5 Å wide, so its barrier may depend on that width."]}, "run_times": ["search for forms and paths on the learned potential PET-MAD, 20 runs (107 to 161 atoms): 2 to 1,679 s each on 8 vCPUs (AMD EPYC, Intel Xeon).", "search for forms and paths on the learned potential PET-MAD, 2 runs (159 to 161 atoms): 2,547 to 5,234 s each on 16 vCPUs (AMD EPYC).", "r²SCAN relaxations of forms, paths and saddles in the DFT code, 41 runs (159 to 161 atoms): 110 to 2,686 s each on 16 vCPUs (AMD EPYC, AMD EPYC 9755, Intel Xeon, Intel Xeon 6975P-C).", "r²SCAN single point, with a search for lower electronic states, in the DFT code, 8 runs (107 to 160 atoms): 29 to 39 s each on one H200.", "PBEsol stresses of the perfect crystal, for its lattice, in the DFT code (1 atoms): 7 s on 16 vCPUs (AMD EPYC).", "PBEsol single point, with a search for lower electronic states, in the DFT code, 7 runs (107 to 160 atoms): 19 to 25 s each on one H200.", "RPBE stresses of the perfect crystal, for its lattice, in the DFT code (1 atoms): 5 s on 16 vCPUs (AMD EPYC).", "RPBE single point, with a search for lower electronic states, in the DFT code, 7 runs (107 to 160 atoms): 12 to 32 s each on one H200.", "r²SCAN single point, with a search for lower electronic states, in the DFT code, 23 runs (108 to 161 atoms): 186 to 2,872 s each on 16 vCPUs (AMD EPYC, Intel Xeon).", "PBEsol single point, with a search for lower electronic states, in the DFT code, 10 runs (108 to 161 atoms): 62 to 1,000 s each on 16 vCPUs (AMD EPYC, Intel Xeon).", "RPBE single point, with a search for lower electronic states, in the DFT code, 10 runs (108 to 161 atoms): 65 to 1,669 s each on 16 vCPUs (AMD EPYC, Intel Xeon).", "r²SCAN relaxations of forms, paths and saddles in the DFT code, 9 runs (107 to 109 atoms): 193 to 3,220 s each on 8 vCPUs (AMD EPYC, Intel Xeon)."]}